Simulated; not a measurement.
{"formula": "CmRuCu", "space_group": "Imma", "property": "orbital make-up of the electronic states", "method": {"name": "r²SCAN, with Löwdin's projections of the states", "program": "our DFT code", "known_error": "In our tests on 61 crystals, our DFT code and VASP agreed within 0.05 eV on a centre and 1 point on a share nine times in ten, but another choice of orbitals often changes a share by 10 to 60% of itself, and typically moves a centre by 0.1 eV, or by 0.3 for an early metal's d and 0.7 for a metal's p."}, "notes": ["Our DFT code projects the states on free atoms' orbitals, made orthogonal by Löwdin's method, and our own script averages over energy, so counts and shares are approximate.", "A shell's centre is the mean energy of the middle 80% of its filled states, over all its element's atoms, and its marks are the means around their 10% and 90% points. Its count includes its share of the bonds, so a formally empty shell has one too.", "Energies are from the Fermi level, and states are counted down to −12 eV, or −17 for Cm 6d. A shell may have gaps between its marks, so its centre is a mean and needn't be a level. Weight in a distant band can pull a mark far out, and the centre too.", "In reality the 5f states of Cm are much changed by spin–orbit coupling and by correlation, which are left out, so their figures are only a rough guide.", "Densities of states are of both spins, and are converged to about 5%, except beside narrow peaks and in dips. Those at the Fermi level are averaged over about 0.1 eV, so beside a steep edge they take in its tail.", "The rest of the states lies in shells that aren't named, such as most elements' outer s, or in no orbital, as between the atoms. Most metals' empty p shells aren't projected on, so their neighbours' counts and shares take in part of that weight.", "The d shell of Cm is wide enough to take in part of the neighbours' states, so its weight in the filled states and at the Fermi level can be too high.", "The remaining notes are on the crystal's structure and ground state.", "Nearly all the compounds of Cm from which the hull is built are copies of like elements' compounds, so a missing competing phase is likelier than usual.", "r²SCAN can choose the wrong magnetic order in a metal."], "values": {"filled_shells": {"Cm 6d": {"electrons_per_atom": 2.4, "centre_eV": -2.68, "lower_mark_eV": -4.8, "upper_mark_eV": -0.6}, "Cm 5f": {"electrons_per_atom": 7.1, "centre_eV": -3.26, "lower_mark_eV": -3.8, "upper_mark_eV": -2.6}, "Ru 4d": {"electrons_per_atom": 7.4, "centre_eV": -2.27, "lower_mark_eV": -4.3, "upper_mark_eV": -0.7}, "Cu 3d": {"electrons_per_atom": 9.7, "centre_eV": -3.23, "lower_mark_eV": -4.2, "upper_mark_eV": -1.9}}, "states_at_the_fermi_level_per_eV_per_atom": 0.67, "mean_states_per_eV_per_atom_in_ranges_from_the_fermi_level": {"−1.5 to 0 eV": 0.98, "−0.3 to 0 eV": 0.62, "0 to 0.3 eV": 0.71, "0 to 1.5 eV": 0.77}, "shares_at_the_fermi_level_percent": {"Ru 4d": 50, "Cm 6d": 23, "Cu 3d": 6, "Cm 5f": 6, "the rest": 15}, "states_at_the_fermi_level_per_eV_per_atom_of_its_element": {"Cm 6d": 0.45, "Cm 5f": 0.11, "Ru 4d": 1.01, "Cu 3d": 0.12}}, "structure": {"cell": {"a": 5.256, "b": 5.016, "c": 7.819}, "sites": [["Cm", "4e", 0, 0.25, 0.623], ["Ru", "4c", 0.25, 0.25, 0.25], ["Cu", "4a", 0, 0, 0]], "relaxed_in": "r²SCAN", "starting_structure": "a guess, made by putting other elements into another crystal's structure, with its cell estimated from like compounds, by learned potentials and a fit to DFT's volumes"}, "ground_state": {"method": "r²SCAN", "program": "our DFT code", "energy_above_hull_meV_per_atom": 0, "magnetic_order": "antiferromagnetic"}, "notes_on_the_results": {"notes": ["Within 1.5 eV of the Fermi level the density of states, per eV and atom and averaged over about 0.1 eV, is highest (1.85) at −1.40 eV. Within 1.5 eV of the Fermi level it is lowest (0.53) at −0.35 eV."]}, "run_times": {"this_property": ["Our DFT code, r²SCAN single point with density of states (12 atoms, 245 k-points, 1,521-point k-mesh for the density of states, spin-polarised): 1.9 min on 16 vCPUs (Intel Xeon)."]}}